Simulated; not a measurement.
{"series": "Thermal ALD on Ti₅Si₃(0001) from Ti(C6H6)2", "what_changes": "the co-reactant", "about": "These values are gathered from the members' own records, and the series may have further members that aren't given here. A pair of members is compared in the methods that have both. The methods disagree on it if two put it in opposite orders, each by more than any stated margin, and it's otherwise too close to tell if one is within that margin. Signs are counted likewise. A percentage is null where the mean size is within the margin. Agreement between methods doesn't show that they're right.", "quantities": [{"quantity": "the width of the film's window of self-limited growth up to 400 °C, in K (25 for each temperature in it)", "methods_and_checks": ["Our own mean-field simulations of thermal ALD on one face of the film, every 25 °C from 50 to 650 °C, with rate constants from plane-wave DFT: rev-vdW-DF2's structures and vibrations, and each functional's single points. Doses are 10 Pa of the precursor for 2 s and 100 Pa of each co-reactant for 10 s. optB88-vdW is close kin to rev-vdW-DF2, and RPBE has no dispersion, which can give a molecule a false barrier to landing. The model has only the film's own surface and buries free carbon only where a quantity says so, so it can miss the decomposition that ends a real window. It assumes that by-products never return, so that an uphill cycle can run, that a dose of Si or B limits itself, and that just one layer of a compound film can react in a cycle, and mixes freely. It also assumes that H and a co-reactant's own species don't crowd the precursor's, though in DFT's layers they do. Many windows rest on that, so a note gives rev-vdW-DF2's value with shared crowding where it differs. Each cycle has its own list of steps, whose choice can change a carbon-bearing precursor's growth hundreds of times, and decide whether there is any. A full layer can jam, since a step's products need their whole size in it, which can give a false lack of growth. Growth can be very sensitive to those sizes: making one residue 7% smaller cut one cycle's a hundredfold, and giving fragments that differ only in H their own sizes, in place of one, moved some onsets by over 200 K, in several functionals alike. Growth counts as the film's where it's near its composition, the precursor doesn't go on depositing with its residues, and no one foreign solid stays favoured, with over one atom a nm² of its foreign elements on the face, through all the doses (in unlimited growth, the precursor's) of the last cycle, or of most of the last ones where they swing. One usually is after some dose, so a real film may be impure. Growth doesn't count as self-limited where a longer dose of the precursor, or of a co-reactant with Al or Zn, was found to raise the deposit steeply, to several layers. All four functionals put every checked deposition from a halide, a carbonyl or RuO4 too far uphill, by about half of its enthalpy's mean size, so a lack of growth, or etching, may be false even where they agree. This model missed our pass mark against published processes (70% of each outcome right, and temperatures within 50 K, better than guessing their median and 75% in order). So did an earlier version, whose cases guided its changes. It ran at its own doses, on flat faces, and is fitted to no case, but wasn't built blind to any. Growth counted, self-limited or not, at any temperature that the paper tried, unless one foreign solid stayed favoured. The figures are rev-vdW-DF2's. Its new cases are too few for a pass. Of 6 processes that grew the metal, it grew it in 3, but all of those are just old cases with one more dose. In 6 that grew an oxide or a nitride, it grew no metal, but nothing else either. For 7 precursors, its temperatures of decomposition were a mean 219 K from the published ones (42% of the absolute temperature; +162 K with its sign), or 120 K (23%; +40 K) if their carbon can become graphite, against 85 K for guessing their median. Many of the published ones are only upper bounds, and one is disputed. On the old cases, which are no test of the changes, it grew the metal in 19 of the 24 that did (RPBE in 4, and rev-vdW-DF2 in 2 if every adsorbate crowds every other), and wrongly in 3 of the 11 that didn't. It was off by 78 K (16%; +58 K) in 18 lowest reported temperatures of growth, against 47 K for guessing, and by 267 K (50%; +255 K) in 8 of decomposition, or 126 K (24%; +37 K) with graphite, against 86 K. Temperatures outside 50 to 650 °C count as those ends, and without graphite 9 of the 15 precursors didn't decompose below 650 °C. Most of the processes that grew the metal burn the ligands of Ru, Rh or Ir, and none confirms the model's growth from a chloride, or of a silicide or an aluminide. The model also missed our pass mark on published processes for Co, Cu, Ni, Pt, W and four nitrides, with no silicide or aluminide among them. They were listed beforehand, but the model was then changed after runs on closely related cycles, and a few weren't calculated. In rev-vdW-DF2 it grew the metal in 13 of 15 that did (7 if every adsorbate crowds every other, and 4 in RPBE), though two of those were only a Cu precursor's own decomposition. The count stayed at 13 until more of nitrogen's steps were added, which made it 14, but that came after these results had been seen, so the gain is no test. It grew the metal in just 2 of 12 more that had been set aside as poorer tests. It grew a conducting nitride in 2 of 10 that did, and only from 450 °C. Of 28 that gave an oxide, another nitride or nothing, it wrongly grew the conductor in 11 (4 with that crowding), and nothing in 14. With O₂ or O₃ as the only co-reactant, all 12 processes of Co, Cu, Ni and W really gave oxides, but it gave the metal in 7. It was off by a mean 122 K (23% of the absolute temperature; +89 K with its sign) in 11 lowest reported temperatures of growth, most of all on the nitrides, against 79 K for guessing their median. In 11 temperatures of decomposition, many only bounds and none on Cu or Ni, it was off by 264 K (51%; +264 K), or 135 K (26%; +84 K) with graphite, against 66 K. Those figures count as 650 °C the 2 that didn't grow below that, and the 7 that didn't decompose (1 with graphite)."], "members": [{"member": "Si2Cl6 and then H2", "note": "Any metal from the precursor by itself grows at this compound face's rates, though it would soon cover the face, so such growth may be false. The precursor's carbon has no sink in the model's main runs, so any that stays shuts the face, and limits the growth by assumption. A lack of deposition by the precursor alone, or a window's upper end, is therefore no sign that it's stable. In the other limit, if its carbon can also become graphite with no barrier, which may be too easy, the precursor alone still stops up to 650 °C in rev-vdW-DF2. Other residues, or fragments that don't reach bare C, can still shut the face, so that is no sign of stability either. Growth counts as self-limited at 200 to 225 °C in RPBE, though it's unlimited at a lower temperature. Only thresholds tell the two apart, so it may still rise in step with the dose. In rev-vdW-DF2 at 350 to 400 °C a dose converts or removes nearly all of the main solid in the one layer within reach, so with a deeper reach it might go on. Near or below the simulated amounts of C*, DFT's layers rebuild the face or react, so their saturation is unsure, and a real face may go on reacting.", "rev-vdW-DF2": 0.0, "r²SCAN+rVV10": 0.0, "optB88-vdW": 0.0, "RPBE": 0.0}, {"member": "Si2H6", "note": "Any metal from the precursor by itself grows at this compound face's rates, though it would soon cover the face, so such growth may be false. The precursor's carbon has no sink in the model's main runs, so any that stays shuts the face, and limits the growth by assumption. A lack of deposition by the precursor alone, or a window's upper end, is therefore no sign that it's stable. In the other limit, if its carbon can also become graphite with no barrier, which may be too easy, the precursor alone still stops up to 650 °C in rev-vdW-DF2. Other residues, or fragments that don't reach bare C, can still shut the face, so that is no sign of stability either. ", "rev-vdW-DF2": 0.0, "r²SCAN+rVV10": 0.0, "optB88-vdW": 0.0, "RPBE": 0.0}, {"member": "Si3H8", "note": "Any metal from the precursor by itself grows at this compound face's rates, though it would soon cover the face, so such growth may be false. The precursor's carbon has no sink in the model's main runs, so any that stays shuts the face, and limits the growth by assumption. A lack of deposition by the precursor alone, or a window's upper end, is therefore no sign that it's stable. In the other limit, if its carbon can also become graphite with no barrier, which may be too easy, the precursor alone still stops up to 650 °C in rev-vdW-DF2. Other residues, or fragments that don't reach bare C, can still shut the face, so that is no sign of stability either. ", "rev-vdW-DF2": 0.0, "r²SCAN+rVV10": 0.0, "optB88-vdW": 0.0, "RPBE": 0.0}, {"member": "SiCl4 and then H2", "note": "Any metal from the precursor by itself grows at this compound face's rates, though it would soon cover the face, so such growth may be false. The precursor's carbon has no sink in the model's main runs, so any that stays shuts the face, and limits the growth by assumption. A lack of deposition by the precursor alone, or a window's upper end, is therefore no sign that it's stable. In the other limit, if its carbon can also become graphite with no barrier, which may be too easy, the precursor alone still stops up to 650 °C in rev-vdW-DF2. Other residues, or fragments that don't reach bare C, can still shut the face, so that is no sign of stability either. In rev-vdW-DF2 and optB88-vdW the equations couldn't be integrated at some temperatures up to 400 °C, which count as giving no growth. In rev-vdW-DF2 at 350 °C a dose converts or removes nearly all of the main solid in the one layer within reach, so with a deeper reach it might go on.", "rev-vdW-DF2": 0.0, "r²SCAN+rVV10": 0.0, "optB88-vdW": 0.0, "RPBE": 0.0}, {"member": "SiH2Cl2", "note": "Any metal from the precursor by itself grows at this compound face's rates, though it would soon cover the face, so such growth may be false. The precursor's carbon has no sink in the model's main runs, so any that stays shuts the face, and limits the growth by assumption. A lack of deposition by the precursor alone, or a window's upper end, is therefore no sign that it's stable. In the other limit, if its carbon can also become graphite with no barrier, which may be too easy, the precursor alone still stops up to 650 °C in rev-vdW-DF2. Other residues, or fragments that don't reach bare C, can still shut the face, so that is no sign of stability either. In RPBE the equations couldn't be integrated at some temperatures up to 400 °C, which count as giving no growth. At 175 and 250 to 275 °C in RPBE the cycles don't settle, but swing, and their mean is given. Such swings need the model's uniform layer, and may not be real. In rev-vdW-DF2 at 275 to 400 °C a dose converts or removes nearly all of the main solid in the one layer within reach, so with a deeper reach it might go on.", "rev-vdW-DF2": 0.0, "r²SCAN+rVV10": 0.0, "optB88-vdW": 0.0, "RPBE": 0.0}, {"member": "SiH2I2", "note": "Any metal from the precursor by itself grows at this compound face's rates, though it would soon cover the face, so such growth may be false. The precursor's carbon has no sink in the model's main runs, so any that stays shuts the face, and limits the growth by assumption. A lack of deposition by the precursor alone, or a window's upper end, is therefore no sign that it's stable. In the other limit, if its carbon can also become graphite with no barrier, which may be too easy, the precursor alone still stops up to 650 °C in rev-vdW-DF2. Other residues, or fragments that don't reach bare C, can still shut the face, so that is no sign of stability either. Up to 400 °C the film is etched as TiI4 (which is assumed to be as volatile as TiBr4) in only some functionals (300 to 350 °C in rev-vdW-DF2; 250 to 400 °C in optB88-vdW; 200 to 325 °C in RPBE), so that may be their error.", "rev-vdW-DF2": 0.0, "r²SCAN+rVV10": 0.0, "optB88-vdW": 0.0, "RPBE": 0.0}, {"member": "SiH3CH3", "note": "Any metal from the precursor by itself grows at this compound face's rates, though it would soon cover the face, so such growth may be false. The precursor's carbon has no sink in the model's main runs, so any that stays shuts the face, and limits the growth by assumption. A lack of deposition by the precursor alone, or a window's upper end, is therefore no sign that it's stable. In the other limit, if its carbon can also become graphite with no barrier, which may be too easy, the precursor alone still stops up to 650 °C in rev-vdW-DF2. Other residues, or fragments that don't reach bare C, can still shut the face, so that is no sign of stability either. ", "rev-vdW-DF2": 0.0, "r²SCAN+rVV10": 0.0, "optB88-vdW": 0.0, "RPBE": 0.0}, {"member": "SiH3Cl", "note": "Any metal from the precursor by itself grows at this compound face's rates, though it would soon cover the face, so such growth may be false. The precursor's carbon has no sink in the model's main runs, so any that stays shuts the face, and limits the growth by assumption. A lack of deposition by the precursor alone, or a window's upper end, is therefore no sign that it's stable. In the other limit, if its carbon can also become graphite with no barrier, which may be too easy, the precursor alone still stops up to 650 °C in rev-vdW-DF2. Other residues, or fragments that don't reach bare C, can still shut the face, so that is no sign of stability either. ", "rev-vdW-DF2": 0.0, "r²SCAN+rVV10": 0.0, "optB88-vdW": 0.0, "RPBE": 0.0}, {"member": "SiH3N(CH3)2", "note": "Any metal from the precursor by itself grows at this compound face's rates, though it would soon cover the face, so such growth may be false. The precursor's carbon has no sink in the model's main runs, so any that stays shuts the face, and limits the growth by assumption. A lack of deposition by the precursor alone, or a window's upper end, is therefore no sign that it's stable. In the other limit, if its carbon can also become graphite with no barrier, which may be too easy, the precursor alone still stops up to 650 °C in rev-vdW-DF2. Other residues, or fragments that don't reach bare C, can still shut the face, so that is no sign of stability either. ", "rev-vdW-DF2": 0.0, "r²SCAN+rVV10": 0.0, "optB88-vdW": 0.0, "RPBE": 0.0}, {"member": "SiH4", "note": "Any metal from the precursor by itself grows at this compound face's rates, though it would soon cover the face, so such growth may be false. The precursor's carbon has no sink in the model's main runs, so any that stays shuts the face, and limits the growth by assumption. A lack of deposition by the precursor alone, or a window's upper end, is therefore no sign that it's stable. In the other limit, if its carbon can also become graphite with no barrier, which may be too easy, the precursor alone still stops up to 650 °C in rev-vdW-DF2. Other residues, or fragments that don't reach bare C, can still shut the face, so that is no sign of stability either. Growth counts as self-limited at 200 °C in RPBE, though it's unlimited at a lower temperature. Only thresholds tell the two apart, so it may still rise in step with the dose.", "rev-vdW-DF2": 0.0, "r²SCAN+rVV10": 0.0, "optB88-vdW": 0.0, "RPBE": 0.0}, {"member": "SiH4 and then H2", "note": "Any metal from the precursor by itself grows at this compound face's rates, though it would soon cover the face, so such growth may be false. The precursor's carbon has no sink in the model's main runs, so any that stays shuts the face, and limits the growth by assumption. A lack of deposition by the precursor alone, or a window's upper end, is therefore no sign that it's stable. In the other limit, if its carbon can also become graphite with no barrier, which may be too easy, the precursor alone still stops up to 650 °C in rev-vdW-DF2. Other residues, or fragments that don't reach bare C, can still shut the face, so that is no sign of stability either. Growth counts as self-limited at 200 °C in RPBE, though it's unlimited at a lower temperature. Only thresholds tell the two apart, so it may still rise in step with the dose.", "rev-vdW-DF2": 0.0, "r²SCAN+rVV10": 0.0, "optB88-vdW": 0.0, "RPBE": 0.0}, {"member": "SiHCl3 and then H2", "note": "Any metal from the precursor by itself grows at this compound face's rates, though it would soon cover the face, so such growth may be false. The precursor's carbon has no sink in the model's main runs, so any that stays shuts the face, and limits the growth by assumption. A lack of deposition by the precursor alone, or a window's upper end, is therefore no sign that it's stable. In the other limit, if its carbon can also become graphite with no barrier, which may be too easy, the precursor alone still stops up to 650 °C in rev-vdW-DF2. Other residues, or fragments that don't reach bare C, can still shut the face, so that is no sign of stability either. In rev-vdW-DF2, optB88-vdW and RPBE the equations couldn't be integrated at some temperatures up to 400 °C, which count as giving no growth. In rev-vdW-DF2 at 300 to 375 °C a dose converts or removes nearly all of the main solid in the one layer within reach, so with a deeper reach it might go on.", "rev-vdW-DF2": 0.0, "r²SCAN+rVV10": 0.0, "optB88-vdW": 0.0, "RPBE": 0.0}], "agreement": {"margin": 25.0, "all methods but RPBE": {"on_each_member's_sign": {"agree": 0, "disagree": 0, "too_close_to_tell": 12}, "on_each_pair's_order": {"agree": 0, "disagree": 0, "too_close_to_tell": 66}}, "all methods": {"on_each_member's_sign": {"agree": 0, "disagree": 0, "too_close_to_tell": 12}, "on_each_pair's_order": {"agree": 0, "disagree": 0, "too_close_to_tell": 66}}, "r²SCAN+rVV10 against rev-vdW-DF2": {"on_each_member's_sign": {"agree": 0, "disagree": 0, "too_close_to_tell": 12}, "on_each_pair's_order": {"agree": 0, "disagree": 0, "too_close_to_tell": 66}, "mean_difference": 0.0, "mean_absolute_difference_as_percent_of_the_mean_size": null, "mean_absolute_difference_in_changes_between_members_as_percent_of_their_mean_size": null}, "optB88-vdW against rev-vdW-DF2": {"on_each_member's_sign": {"agree": 0, "disagree": 0, "too_close_to_tell": 12}, "on_each_pair's_order": {"agree": 0, "disagree": 0, "too_close_to_tell": 66}, "mean_difference": 0.0, "mean_absolute_difference_as_percent_of_the_mean_size": null, "mean_absolute_difference_in_changes_between_members_as_percent_of_their_mean_size": null}, "RPBE against rev-vdW-DF2": {"on_each_member's_sign": {"agree": 0, "disagree": 0, "too_close_to_tell": 12}, "on_each_pair's_order": {"agree": 0, "disagree": 0, "too_close_to_tell": 66}, "mean_difference": 0.0, "mean_absolute_difference_as_percent_of_the_mean_size": null, "mean_absolute_difference_in_changes_between_members_as_percent_of_their_mean_size": null}}}]}